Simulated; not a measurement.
{"formula": "SrGa2(P2O7)2", "space_group": "P-1", "property": "effective masses", "method": {"name": "r²SCAN without spin–orbit coupling or phonons, as the bare bands' conductivity masses, averaged over each edge's carriers at 300 K", "program": "The DFT code and BoltzTraP2 26.3.1", "known_error": "We have no test on bands as narrow as its holes', whose masses depend strongly on the functional, and whose real carriers often hop as small polarons, while in our tests the electrons' masses of 12 semiconductors were 8% off HSE06's."}, "notes": ["A carrier's mass is the harmonic mean over directions.", "The distance to the next band is the least at one k-point, among the states within 0.1 eV of the edge.", "Coordinates of k are in the reciprocal axes of the conventional cell.", "The remaining notes are on the crystal's structure and ground state.", "The gap in r²SCAN is typically 20 to 30% too narrow, by our tests."], "structure": {"cell": {"a": 4.741, "b": 7.08, "c": 7.732, "alpha": 90.03, "beta": 87.32, "gamma": 73.15}, "sites": [["Sr", "1a", 0, 0, 0], ["Ga", "1b", 0, 0, 0.5], ["Ga", "1e", 0.5, 0.5, 0], ["P", "2i", 0.0362, 0.3766, 0.2434], ["P", "2i", 0.384, 0.2342, 0.6961], ["O", "2i", 0.0961, 0.1836, 0.3372], ["O", "2i", 0.117, 0.6453, 0.9235], ["O", "2i", 0.1777, 0.103, 0.7008], ["O", "2i", 0.1912, 0.4525, 0.6455], ["O", "2i", 0.317, 0.4319, 0.2072], ["O", "2i", 0.3748, 0.8154, 0.4429], ["O", "2i", 0.4896, 0.2433, 0.8809]], "relaxed_in": "r²SCAN", "starting_structure": "a guess, made by putting other elements into another crystal's structure, and relaxing or resizing it with learned potentials"}, "values": {"electron_mass_mₑ": 0.51, "electron_masses_by_direction_mₑ": {"at 18° from [110]": 0.48, "at 19° from the normal to the bc plane": 0.5, "at 15° from c": 0.57}, "electron_density_of_states_mass_mₑ": 0.51, "effective_density_of_conduction_states_at_300_K_per_cm3": 9e+18, "conduction_bottom_at": "Γ", "distance_to_the_next_conduction_band_eV": 1.73, "hole_mass_mₑ": 5.2, "hole_masses_by_direction_mₑ": {"at 22° from the normal to the bc plane": 3.7, "at 5° from [11−1]": 4.3, "at 5° from [011]": 15}, "hole_density_of_states_mass_mₑ": 6.8, "effective_density_of_valence_states_at_300_K_per_cm3": 4.4e+20, "valence_top_at": "zone-boundary point k = (0, 0.5, −0.5)", "distance_to_the_next_valence_band_eV": 0.0}, "ground_state": {"method": "r²SCAN", "program": "dft", "energy_above_hull_meV_per_atom": 0, "magnetic_order": "none"}, "run_times": {"this_property": ["r²SCAN single point with band energies, 5 runs (21 atoms, 40 k-points): from 14 s (bands at 264 k-points) to 29 s (bands at 320 k-points) on 16 vCPUs (AMD EPYC), summing to 92 s.", "r²SCAN single point with band energies (21 atoms, 40 k-points, bands at 1 k-point): 12 s on 4 vCPUs (AMD EPYC).", "BoltzTraP2, band interpolation and Boltzmann transport (21 atoms, 6 bands, 628 irreducible k-points): 10 s on 4 vCPUs (AMD EPYC).", "Together these used 26 vCPU-minutes."]}}